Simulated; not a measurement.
{"material": "amorphous Si₈₆Ta₁₄ oxide", "family": "silicate, aluminate and oxynitride glasses", "design": {"Al": 0, "Mg": 0, "Sr": 0, "La": 0, "Y": 0, "Sc": 0, "Ta": 14, "Ti": 0, "nitrogen": 0}, "nominal_atomic_percent": {"Si": 28.01, "Ta": 4.56, "O": 67.43}, "method": "One small cell of this glass, which a learned potential quenched from the melt. r²SCAN in the DFT code relaxed the atoms without spin, in a cell whose volume the potential had set, and HSE06 was run on the result. A gap lies between a cell's highest filled and lowest empty levels at Γ, so tail and defect states count. The formation energy is from the elements' crystals and O₂ and N₂ molecules, with no correction. The quench is many orders of magnitude faster than any real melt's, and the glass has no hydrogen or pores, so a deposited film may be denser or lighter. This composition may crystallise or unmix when it is really melted.", "check_against_measurements": "None of these values has been checked against measurements.", "atoms_in_the_cell": {"O": 53, "Si": 24, "Ta": 2}, "shows_crystalline_order": false, "formation_energy_ev_per_atom": -2.898, "r2scan_gap_ev": 4.609, "hse06_gap_ev": 5.789, "relaxation": {"converged": true, "steps": 6, "energy_change_ev": -0.119, "largest_force_left_ev_per_angstrom": 0.016}, "structure_from_the_learned_potential": {"cubic_cell_side_angstrom": 10.712, "positions_angstrom": {"O": [[8.976, 6.41, 5.66], [6.464, 6.417, 1.734], [7.643, 0.163, 7.768], [5.982, 6.064, 6.517], [2.768, 1.326, 4.638], [6.437, 0.075, 2.244], [0.079, 5.559, 3.672], [3.444, 5.37, 6.544], [2.708, 1.736, 9.769], [1.89, 1.585, 7.307], [4.574, 7.053, 3.528], [9.998, 10.308, 9.071], [2.726, 7.967, 1.826], [7.067, 7.333, 4.112], [5.489, 8.671, 0.865], [4.404, 3.025, 3.508], [9.207, 3.388, 0.301], [8.213, 1.085, 10.233], [7.012, 3.288, 9.591], [6.85, 2.173, 3.977], [7.175, 2.429, 1.474], [6.415, 6.948, 9.886], [8.852, 0.667, 2.771], [4.288, 9.689, 2.93], [0.607, 4.005, 1.426], [1.622, 6.35, 0.033], [5.439, 1.474, 8.32], [1.343, 10.239, 5.822], [1.722, 3.423, 3.706], [6.434, 9.138, 6.068], [2.469, 8.519, 4.339], [0.072, 7.986, 4.905], [10.188, 9.691, 0.94], [4.199, 6.322, 0.448], [5.441, 3.583, 5.827], [3.968, 0.025, 6.565], [4.383, 0.277, 0.555], [4.74, 2.821, 10.597], [7.783, 9.285, 9.899], [0.803, 5.602, 6.134], [0.443, 2.61, 9.667], [1.881, 4.017, 8.124], [7.828, 7.694, 7.831], [2.455, 5.478, 2.351], [1.786, 6.694, 8.21], [6.244, 4.848, 3.736], [5.573, 9.09, 8.589], [10.26, 7.665, 9.721], [4.983, 4.157, 8.276], [2.899, 1.967, 1.812], [0.146, 1.439, 1.366], [1.521, 8.936, 9.855], [0.424, 10.153, 3.327]], "Si": [[5.162, 10.056, 1.613], [10.701, 2.828, 0.511], [6.063, 6.386, 3.285], [1.743, 2.479, 8.681], [4.95, 4.801, 6.798], [6.913, 8.216, 9.051], [8.399, 10.617, 9.171], [3.55, 8.285, 3.194], [7.358, 1.331, 2.651], [10.517, 6.378, 5.093], [10.259, 0.121, 2.118], [2.503, 0.641, 6.106], [10.616, 9.241, 10.14], [5.62, 7.088, 0.554], [7.869, 2.575, 0.022], [5.502, 2.888, 9.144], [1.967, 5.387, 7.248], [1.137, 4.642, 2.811], [1.163, 7.33, 9.547], [2.754, 6.498, 1.151], [2.937, 2.384, 3.412], [5.773, 3.39, 4.247], [3.654, 1.716, 0.377], [1.031, 9.25, 4.567]], "Ta": [[7.277, 7.339, 6.025], [5.719, 10.472, 7.344]]}}, "structure_relaxed_by_dft": {"cubic_cell_side_angstrom": 10.712, "positions_angstrom": {"O": [[9.003, 6.414, 5.677], [6.501, 6.405, 1.735], [7.607, 0.118, 7.808], [6.014, 6.023, 6.524], [2.763, 1.319, 4.641], [6.439, 0.068, 2.275], [0.081, 5.545, 3.674], [3.464, 5.38, 6.559], [2.719, 1.731, 9.758], [1.874, 1.584, 7.305], [4.557, 7.076, 3.445], [9.996, 10.281, 9.055], [2.711, 7.996, 1.794], [7.012, 7.335, 4.15], [5.474, 8.663, 0.903], [4.399, 3.008, 3.484], [9.203, 3.404, 0.325], [8.272, 1.096, 10.245], [7.025, 3.276, 9.576], [6.854, 2.186, 3.968], [7.153, 2.415, 1.456], [6.392, 6.965, 9.892], [8.851, 0.678, 2.752], [4.252, 9.738, 2.928], [0.628, 4.013, 1.406], [1.637, 6.35, 0.022], [5.424, 1.473, 8.317], [1.322, 10.234, 5.823], [1.723, 3.415, 3.694], [6.435, 9.113, 6.093], [2.468, 8.533, 4.322], [0.081, 7.986, 4.885], [10.217, 9.698, 0.93], [4.207, 6.309, 0.482], [5.416, 3.559, 5.814], [3.941, 0.001, 6.574], [4.42, 0.282, 0.533], [4.75, 2.819, 10.599], [7.782, 9.302, 9.951], [0.832, 5.601, 6.123], [0.442, 2.611, 9.662], [1.906, 4.013, 8.125], [7.786, 7.722, 7.85], [2.439, 5.501, 2.366], [1.768, 6.701, 8.203], [6.194, 4.861, 3.745], [5.574, 9.135, 8.614], [10.265, 7.655, 9.739], [4.992, 4.146, 8.278], [2.904, 1.936, 1.805], [0.147, 1.453, 1.363], [1.52, 8.934, 9.841], [0.427, 10.169, 3.319]], "Si": [[5.157, 10.068, 1.628], [10.696, 2.837, 0.505], [6.044, 6.399, 3.279], [1.744, 2.474, 8.68], [4.958, 4.775, 6.797], [6.918, 8.248, 9.094], [8.409, 10.616, 9.19], [3.531, 8.316, 3.158], [7.357, 1.334, 2.641], [10.541, 6.377, 5.087], [10.259, 0.131, 2.103], [2.488, 0.63, 6.11], [10.622, 9.237, 10.132], [5.619, 7.084, 0.582], [7.878, 2.578, 0.023], [5.514, 2.872, 9.144], [1.981, 5.389, 7.255], [1.142, 4.638, 2.805], [1.164, 7.333, 9.552], [2.752, 6.513, 1.155], [2.928, 2.366, 3.403], [5.759, 3.386, 4.232], [3.666, 1.706, 0.366], [1.034, 9.259, 4.552]], "Ta": [[7.302, 7.305, 6.041], [5.725, 10.451, 7.322]]}}, "run_times": ["a learned potential's quench at 7 K/ps in LAMMPS, 4 melts to a run, 4 runs (399 atoms): 4,587 to 4,644 s each on 4 vCPUs (Intel Xeon).", "a learned potential's quench of 6 small cells in LAMMPS (80 atoms): 225 s on 4 vCPUs (AMD EPYC).", "r²SCAN relaxation, 6 runs (79 to 83 atoms): 28 to 91 s each on 16 vCPUs (AMD EPYC, Intel Xeon).", "r²SCAN single point, 6 runs (79 to 83 atoms): 7 to 15 s each on 16 vCPUs (AMD EPYC, Intel Xeon).", "HSE06 single point, 6 runs (79 to 83 atoms): 14 to 25 s each on 16 vCPUs (AMD EPYC, Intel Xeon)."]}